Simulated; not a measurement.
{"subject": "Diffusion of N as an interstitial along the coincidence interface of tetragonal MoSi2(110) with Ta-terminated WC-type TaN(0001)", "series": ["Interstitials diffusing along the coincidence interface of tetragonal MoSi2(110) with Ta-terminated WC-type TaN(0001), in which the moving element changes", "Diffusion of N as an interstitial along interfaces of MoSi2 (C11b), in which the liner or cap changes"], "method": "Plane-wave PAW r²SCAN, at a cutoff of 510 eV, with no spin–orbit coupling, zero-point energy, tunnelling or entropy. The periodic cell has 135 sites and one defect, 9.0 Å from its images. Its size is fixed, as are the atoms at its second interface, 13.6 Å away through the MoSi2 and 11.1 Å on the other side. The perfect crystal's cell has 81 sites, and meshes that are about as dense. The perfect crystal's lowest form was also relaxed in r²SCAN in a cell of 432 sites. That changes its lowest energy by -0.02 eV in r²SCAN, -0.02 eV in PBEsol and -0.03 eV in RPBE, and the segregation energies count from there. The perfect crystal's barriers are still the smaller cell's. A learned potential proposed the defect's forms and the hops between them, some of several atoms at once, from 4.5 Å into the MoSi2, where heights are negative, to 1.0 Å beyond the interface. The guest wasn't tried on the sites of the TaN or inside that, where it may lie lower. An optimiser of ours then relaxed on r²SCAN's forces the forms that might be lowest, and the forms and saddles of the lowest routes, aiming at 0.03 eV/Å, on 6 k-points and with a Gaussian smearing of 0.25 eV. Those runs had no spin. Hops in which atoms pass from site to site in a ring round the cell, or that take an antisite about half its width from the rest of the defect, were left out. Each relaxed hop was traced from end to end, in steps that move no atom by more than about 1 Å, so a short one may have no points but its ends and its top. No frequencies were calculated. Each energy is a single point on 34 k-points, with a search for lower electronic states, extrapolated from a smearing of 0.15 eV. There the program solves a few k-points and interpolates to the rest, and the search's trials take a coarser mesh. The other methods are such single points on r²SCAN's deciding structures, on 34 k-points, scaled to their own volume of MoSi2: PBEsol (480 eV, lengths × 0.9978) and RPBE (480 eV, lengths × 1.0101). Lengths, charges and moments are r²SCAN's. A route is a chain of hops that carries N on without end, at least partly along the named direction, and its migration barrier is its highest point over that defect's lowest form. Each migration barrier counts from the lowest state in its own cell, so where the interface binds the mover it can have a higher one than the crystal and still carry more.", "known_errors": "In random cases without a gap, a second search, twice as hard and on another potential, changed the easiest direction's value by 0.03 eV on average (2% of the mean value), and by over 0.1 eV in 4 of 32, and the other direction's by 0.02 eV on average (1% of the mean value), and by over 0.1 eV in 3 of 32. In tests, mostly of metals' grain boundaries, a new search in a cell of about twice the area changed the easiest direction's value by 0.15 eV on average (8% of the mean value), and by over 0.1 eV in 7 of 12, and the other direction's by 0.13 eV on average (6% of the mean value), and by over 0.1 eV in 3 of 11. One ordered boundary or interface at 0 K isn't a real one, which is more disordered and has many routes. In MoSi2 and WSi2 a defect's energy can converge slowly with the cell's size. So a weak binding's sign may differ at a lower coverage. ", "lab_check": "This sort missed its lab check, of activation energies along wires' interfaces. Differences between liners or caps were off by 0.39 eV, or 128% of their measured size. Real liners and caps are often amorphous, and ours are crystals.", "clean_interface": {"method": "r²SCAN", "surface_cells_of_wire_and_partner": [4, 9], "angle_between_their_shortest_lattice_vectors_deg": 0.1, "wire_strain_percent": 0, "partner_principal_strains_percent": [2.8, 2.5], "wire_thickness_A": 13.6, "partner_thickness_A": 11.0, "wire_atoms_in_a_full_layer": 12, "wire_atoms_added_at_the_interface": 0, "wires_outer_layers": [{"atoms": 12, "spacing_from_the_partners_first_layer_A": 2.36}], "pairs_across_the_interface": {"Mo-N": {"shortest_A": 3.85}, "Mo-Ta": {"shortest_A": 2.56, "within_3.89_A": {"pairs_per_nm2": 24.0, "mean_A": 3.26}}, "Si-N": {"shortest_A": 3.72}, "Si-Ta": {"shortest_A": 2.53, "within_3.37_A": {"pairs_per_nm2": 25.4, "mean_A": 2.82}}}, "work_of_separation_J_m2": 4.58, "work_of_parting_one_layer_within_the_wire_J_m2": 3.77, "found_by": "learned potentials' searches over translations and the number of the wire's formula units, with the lowest forms relaxed in r²SCAN. The orientation and termination were chosen, and the interface was kept sharp."}, "in_the_perfect_crystal": [{"defect": "N as an interstitial", "searched": {"PET-MAD": {"starts": 30, "forms": 3, "paths": 164}, "r²SCAN": {"forms": 2, "paths": 9, "further_tops_looked_at": 11}}, "forms": [{"form": "A", "N": {"neighbours_A": {"Si": [1.75, 1.76], "Mo": [2.05, 2.05]}, "next_atom_beyond_those_A": 2.48, "Voronoi_volume_A3": 8.5, "Bader_charge_e": -2.16}, "over_the_lowest_form_eV": {"r²SCAN": 0.0}}, {"form": "B", "N": {"neighbours_A": {"Si": [1.72, 1.72], "Mo": [1.97]}, "next_atom_beyond_those_A": 2.34, "Voronoi_volume_A3": 9.6, "Bader_charge_e": -2.12}, "over_the_lowest_form_eV": {"r²SCAN": 0.49}}], "main_hops": [{"hop": 1, "between_forms": ["B", "B"], "atoms_that_move_A": [["N", 0.82]], "N_at_the_top": {"neighbours_A": {"Si": [1.72, 1.72], "Mo": [2.03, 2.03]}, "next_atom_beyond_those_A": 2.87, "Voronoi_volume_A3": 9.4, "Bader_charge_e": -2.11}, "top_over_its_two_ends_eV": {"r²SCAN": [0.21, 0.21]}, "top_over_the_lowest_form_eV": {"r²SCAN": 0.7}}, {"hop": 2, "between_forms": ["A", "B"], "atoms_that_move_A": [["N", 1.56]], "N_at_the_top": {"neighbours_A": {"Si": [1.73, 1.89], "Mo": [1.97, 1.97]}, "next_atom_beyond_those_A": 2.48, "Voronoi_volume_A3": 9.0, "Bader_charge_e": -2.01}, "top_over_its_two_ends_eV": {"r²SCAN": [0.96, 0.47]}, "top_over_the_lowest_form_eV": {"r²SCAN": 0.96}}], "lowest_route_in_any_direction": {"hops_in_a_repeat": 3, "repeat_A": 3.2, "highest_hop": 2, "migration_barrier_eV": {"r²SCAN": 0.96, "PBEsol": 0.94, "RPBE": 0.87}}}], "at_the_interface": [{"defect": "N as an interstitial", "searched": {"PET-MAD": {"starts": 220, "forms": 67, "paths": 210}, "r²SCAN": {"forms": 12, "paths": 14, "further_tops_looked_at": 21}}, "forms": [{"form": "A", "N": {"height_A": 0.32, "neighbours_A": {"Ta": [2.04, 2.07, 2.08], "Si": [2.05], "Mo": [2.11]}, "next_atom_beyond_those_A": 2.78, "Voronoi_volume_A3": 10.2, "Bader_charge_e": -1.75}, "over_the_lowest_form_eV": {"r²SCAN": 0.0}}, {"form": "B", "N": {"height_A": 0.15, "neighbours_A": {"Si": [1.74], "Ta": [2.01, 2.09, 2.11], "Mo": [2.26]}, "next_atom_beyond_those_A": 2.6, "Voronoi_volume_A3": 9.4, "Bader_charge_e": -1.96}, "over_the_lowest_form_eV": {"r²SCAN": 0.33}}, {"form": "C", "N": {"height_A": 0.13, "neighbours_A": {"Si": [1.76], "Ta": [2.04, 2.07, 2.13], "Mo": [2.21]}, "next_atom_beyond_those_A": 2.6, "Voronoi_volume_A3": 9.3, "Bader_charge_e": -1.96}, "over_the_lowest_form_eV": {"r²SCAN": 0.41}}, {"form": "D", "N": {"height_A": 0.14, "neighbours_A": {"Si": [1.95], "Ta": [2.01, 2.05, 2.08], "Mo": [2.05]}, "next_atom_beyond_those_A": 2.55, "Voronoi_volume_A3": 9.4, "Bader_charge_e": -1.82}, "over_the_lowest_form_eV": {"r²SCAN": 0.68}}, {"form": "E", "N": {"height_A": 0.16, "neighbours_A": {"Si": [1.78], "Ta": [2.02, 2.06, 2.1], "Mo": [2.18]}, "next_atom_beyond_those_A": 2.57, "Voronoi_volume_A3": 9.3, "Bader_charge_e": -1.94}, "over_the_lowest_form_eV": {"r²SCAN": 0.69}}, {"form": "F", "N": {"height_A": 0.12, "neighbours_A": {"Si": [1.85], "Ta": [2.02, 2.08, 2.09], "Mo": [2.18]}, "next_atom_beyond_those_A": 2.54, "Voronoi_volume_A3": 9.5, "Bader_charge_e": -1.88}, "over_the_lowest_form_eV": {"r²SCAN": 0.78}}, {"form": "G", "N": {"height_A": 0.1, "neighbours_A": {"Si": [1.87], "Ta": [2.02, 2.08, 2.12], "Mo": [2.15]}, "next_atom_beyond_those_A": 2.48, "Voronoi_volume_A3": 9.5, "Bader_charge_e": -1.87}, "over_the_lowest_form_eV": {"r²SCAN": 0.82}}, {"form": "H", "N": {"height_A": 0.26, "neighbours_A": {"Si": [1.78], "Ta": [2.02, 2.08, 2.14], "Mo": [2.32]}, "next_atom_beyond_those_A": 2.66, "Voronoi_volume_A3": 9.8, "Bader_charge_e": -2.0}, "over_the_lowest_form_eV": {"r²SCAN": 1.16}}, {"form": "I", "N": {"height_A": 0.35, "neighbours_A": {"Si": [1.79], "Ta": [2.01, 2.05, 2.13], "Mo": [2.34]}, "next_atom_beyond_those_A": 2.74, "Voronoi_volume_A3": 9.9, "Bader_charge_e": -1.96}, "over_the_lowest_form_eV": {"r²SCAN": 1.29}}, {"form": "J", "N": {"height_A": 0.32, "neighbours_A": {"Si": [1.91], "Ta": [2.0, 2.11, 2.11], "Mo": [2.26]}, "next_atom_beyond_those_A": 2.64, "Voronoi_volume_A3": 10.3, "Bader_charge_e": -1.84}, "over_the_lowest_form_eV": {"r²SCAN": 1.67}}], "main_hops": [{"hop": 1, "between_forms": ["J", "B"], "atoms_that_move_A": [["N", 1.8]], "N_at_the_top": {"height_A": 0.55, "neighbours_A": {"Si": [1.83], "Ta": [1.95, 1.95]}, "next_atom_beyond_those_A": 2.27, "Voronoi_volume_A3": 10.4, "Bader_charge_e": -1.84}, "top_over_its_two_ends_eV": {"r²SCAN": [0.39, 1.74]}, "top_over_the_lowest_form_eV": {"r²SCAN": 2.06}}, {"hop": 2, "between_forms": ["G", "H"], "atoms_that_move_A": [["N", 1.75]], "N_at_the_top": {"height_A": 0.26, "neighbours_A": {"Si": [1.77], "Ta": [1.95, 2.0]}, "next_atom_beyond_those_A": 2.6, "Voronoi_volume_A3": 10.5, "Bader_charge_e": -1.85}, "top_over_its_two_ends_eV": {"r²SCAN": [1.35, 1.01]}, "top_over_the_lowest_form_eV": {"r²SCAN": 2.17}}, {"hop": 3, "between_forms": ["I", "C"], "atoms_that_move_A": [["N", 1.64]], "N_at_the_top": {"height_A": 0.21, "neighbours_A": {"Si": [1.89], "Ta": [1.98, 2.0], "Mo": [2.15]}, "next_atom_beyond_those_A": 2.45, "Voronoi_volume_A3": 9.8, "Bader_charge_e": -1.83}, "top_over_its_two_ends_eV": {"r²SCAN": [0.94, 1.82]}, "top_over_the_lowest_form_eV": {"r²SCAN": 2.23}}, {"hop": 4, "between_forms": ["A", "G"], "atoms_that_move_A": [["N", 1.98]], "N_at_the_top": {"height_A": -0.17, "neighbours_A": {"Si": [1.84, 1.98], "Ta": [2.06, 2.14], "Mo": [2.18]}, "next_atom_beyond_those_A": 2.88, "Voronoi_volume_A3": 9.9, "Bader_charge_e": -2.06}, "top_over_its_two_ends_eV": {"r²SCAN": [2.28, 1.46]}, "top_over_the_lowest_form_eV": {"r²SCAN": 2.28}}, {"hop": 5, "between_forms": ["B", "H"], "atoms_that_move_A": [["N", 1.67]], "N_at_the_top": {"height_A": -0.04, "neighbours_A": {"Si": [1.9, 1.99], "Ta": [2.02, 2.06], "Mo": [2.1]}, "next_atom_beyond_those_A": 2.74, "Voronoi_volume_A3": 9.6, "Bader_charge_e": -2.05}, "top_over_its_two_ends_eV": {"r²SCAN": [1.97, 1.13]}, "top_over_the_lowest_form_eV": {"r²SCAN": 2.29}}, {"hop": 6, "between_forms": ["A", "F"], "atoms_that_move_A": [["N", 1.96]], "N_at_the_top": {"height_A": -0.01, "neighbours_A": {"Si": [1.93, 2.04], "Ta": [2.0, 2.08], "Mo": [2.22]}, "next_atom_beyond_those_A": 2.76, "Voronoi_volume_A3": 10.0, "Bader_charge_e": -1.97}, "top_over_its_two_ends_eV": {"r²SCAN": [2.34, 1.56]}, "top_over_the_lowest_form_eV": {"r²SCAN": 2.34}}, {"hop": 7, "between_forms": ["J", "D"], "atoms_that_move_A": [["N", 1.46]], "N_at_the_top": {"height_A": 0.22, "neighbours_A": {"Ta": [2.02, 2.03, 2.33], "Si": [2.06, 2.14], "Mo": [2.28]}, "next_atom_beyond_those_A": 2.82, "Voronoi_volume_A3": 10.1, "Bader_charge_e": -1.87}, "top_over_its_two_ends_eV": {"r²SCAN": [0.74, 1.73]}, "top_over_the_lowest_form_eV": {"r²SCAN": 2.41}}, {"hop": 8, "between_forms": ["E", "D"], "atoms_that_move_A": [["N", 3.14]], "N_at_the_top": {"height_A": 0.06, "neighbours_A": {"Si": [1.86, 2.14], "Ta": [2.01, 2.09], "Mo": [2.33]}, "next_atom_beyond_those_A": 2.75, "Voronoi_volume_A3": 10.2, "Bader_charge_e": -1.95}, "top_over_its_two_ends_eV": {"r²SCAN": [1.86, 1.87]}, "top_over_the_lowest_form_eV": {"r²SCAN": 2.55}}], "lowest_route_along_[-111]": {"hops_in_a_repeat": 8, "repeat_A": {"[-111]": 9.04, "the normal to [-111]": 0.0}, "highest_hop": 6, "migration_barrier_eV": {"r²SCAN": 2.34, "PBEsol": 2.17, "RPBE": 2.17}}, "lowest_route_along_the_normal_to_[-111]": {"hops_in_a_repeat": 5, "repeat_A": {"[-111]": 4.5, "the normal to [-111]": 7.84}, "highest_hop": 8, "migration_barrier_eV": {"r²SCAN": 2.55, "PBEsol": 2.39, "RPBE": 2.37}}}], "result": {"in the perfect crystal": {"migration_barrier_eV": {"r²SCAN": 0.96, "PBEsol": 0.94, "RPBE": 0.87}}, "along [-111]": {"migration_barrier_eV": {"r²SCAN": 2.34, "PBEsol": 2.17, "RPBE": 2.17}}, "along the normal to [-111]": {"migration_barrier_eV": {"r²SCAN": 2.55, "PBEsol": 2.39, "RPBE": 2.37}}, "segregation_energy_eV_negative_if_bound": {"r²SCAN": -4.46, "PBEsol": -4.14, "RPBE": -3.97}, "easiest_top_over_the_lowest_state_in_the_perfect_crystal_eV": {"r²SCAN": -2.12, "PBEsol": -1.97, "RPBE": -1.81}, "easiest_direction_less_the_perfect_crystal_eV": {"r²SCAN": 1.38, "PBEsol": 1.23, "RPBE": 1.3}, "agreement": "The methods agree on the sign. In r²SCAN, PBEsol and RPBE the migration barrier is higher along the interface. They span 0.15 eV, or 11% of the largest.", "with_the_segregation_energy_counted": {"about": "That difference plus the segregation energy is the change in the activation energy of the flux that this defect carries, while it's dilute and in equilibrium with the perfect crystal. A strongly bound one soon fills its sites, and then gains less. Another defect may carry more.", "easiest_direction_less_the_perfect_crystal_eV": {"r²SCAN": -3.08, "PBEsol": -2.91, "RPBE": -2.67}, "agreement": "The methods agree on the sign. In r²SCAN, PBEsol and RPBE that flux has a lower activation energy along the interface. They span 0.41 eV, or 13% of the largest."}, "log10_rates": {"about": "The common logarithm of (kT/h) exp(−E/kT), per second, with that migration barrier as E. The prefactor is assumed, and entropies and correlation are left out, so it may be off by a few powers of ten. It's for a defect that is already there.", "at_100_C": {"easiest direction": {"r²SCAN": -18.7, "PBEsol": -16.4, "RPBE": -16.4, "spread": 2.3}, "perfect crystal": {"r²SCAN": -0.1, "PBEsol": 0.2, "RPBE": 1.1, "spread": 1.2}}, "at_400_C": {"easiest direction": {"r²SCAN": -4.4, "PBEsol": -3.1, "RPBE": -3.1, "spread": 1.3}, "perfect crystal": {"r²SCAN": 6.0, "PBEsol": 6.1, "RPBE": 6.6, "spread": 0.6}}}}, "structures": {"of": "N as an interstitial, at the interface, relaxed in r²SCAN", "cell_A": [[9.0347, 0.0, 0.0], [4.4959, 7.8367, 0.0], [-0.1181, 0.2051, 24.6637]], "interface_at_z_A": 12.33, "symbols": "Mo Si Si Mo Si Si Mo Si Si Mo Si Si N N N N N N N N N Ta Ta Ta Ta Ta Ta Ta Ta Ta Mo Si Si Mo Si Si Mo Si Si Mo Si Si Mo Si Si Mo Si Si Mo Si Si Mo Si Si Mo Si Si Mo Si Si Mo Si Si Mo Si Si Mo Si Si Mo Si Si Mo Si Si Mo Si Si Mo Si Si Mo Si Si Mo Si Si Mo Si Si Ta Ta Ta Ta Ta Ta Ta Ta Ta N N N N N N N N N Ta Ta Ta Ta Ta Ta Ta Ta Ta N N N N N N N N N Ta Ta Ta Ta Ta Ta Ta Ta Ta N", "lowest_form_A": [[8.52, 0.36, 24.51], [1.76, 1.58, 24.41], [8.51, 3.01, 24.38], [4.01, 0.33, 24.52], [6.4, 1.42, 0.06], [4.11, 2.88, 24.4], [10.94, 4.19, 24.5], [4.08, 5.66, 24.41], [10.72, 6.9, 24.38], [6.29, 4.3, 24.5], [8.62, 5.54, 24.27], [6.46, 6.65, 0.06], [7.55, 7.9, 20.69], [6.04, 5.26, 20.69], [4.55, 2.67, 20.67], [4.52, 7.89, 20.7], [3.02, 5.26, 20.65], [1.53, 2.68, 20.65], [10.58, 7.89, 20.66], [9.0, 5.3, 20.58], [7.56, 2.65, 20.66], [9.07, 7.04, 22.06], [7.54, 4.37, 22.05], [6.1, 1.79, 22.21], [6.05, 6.99, 22.22], [4.49, 4.33, 22.14], [3.07, 1.87, 22.11], [12.07, 6.96, 22.11], [10.45, 4.49, 22.0], [9.12, 1.79, 22.11], [5.27, 6.03, 2.1], [7.56, 7.35, 2.14], [0.77, 0.81, 2.07], [9.81, 6.02, 2.06], [12.06, 7.34, 2.08], [5.27, 0.79, 2.14], [3.04, 2.1, 2.08], [5.3, 3.43, 2.07], [3.03, 4.72, 2.05], [7.56, 2.13, 2.08], [9.83, 3.42, 2.03], [7.55, 4.73, 2.06], [6.42, 4.09, 4.34], [8.7, 5.4, 4.33], [6.4, 6.7, 4.36], [10.94, 4.1, 4.34], [4.16, 5.4, 4.36], [10.92, 6.69, 4.33], [4.18, 0.17, 4.36], [6.45, 1.49, 4.36], [4.15, 2.78, 4.33], [8.69, 0.18, 4.34], [1.92, 1.5, 4.34], [8.68, 2.79, 4.35], [7.56, 2.15, 6.6], [9.84, 3.47, 6.61], [7.54, 4.75, 6.59], [3.04, 2.15, 6.61], [5.3, 3.46, 6.59], [3.02, 4.75, 6.62], [9.81, 6.08, 6.6], [12.08, 7.39, 6.6], [5.29, 0.84, 6.62], [5.29, 6.07, 6.61], [7.55, 7.39, 6.61], [0.78, 0.84, 6.61], [8.71, 0.21, 8.89], [1.93, 1.54, 8.91], [8.69, 2.82, 8.86], [4.18, 0.23, 8.87], [6.43, 1.52, 8.85], [4.16, 2.84, 8.9], [10.94, 4.14, 8.87], [4.16, 5.44, 8.9], [10.91, 6.73, 8.83], [6.41, 4.12, 8.84], [8.7, 5.45, 8.81], [6.42, 6.74, 8.89], [5.31, 6.08, 11.12], [7.55, 7.43, 11.4], [0.93, 0.79, 11.18], [9.78, 6.09, 11.08], [12.0, 7.46, 10.99], [5.19, 0.8, 11.15], [3.04, 2.32, 11.13], [5.4, 3.5, 11.21], [3.0, 4.89, 11.25], [7.55, 2.2, 11.06], [9.73, 3.51, 11.2], [7.56, 4.84, 10.88], [9.07, 7.01, 13.57], [7.52, 4.42, 13.41], [5.93, 1.86, 13.45], [5.98, 7.0, 13.58], [4.45, 4.37, 13.52], [3.04, 1.63, 13.63], [12.07, 6.78, 13.46], [10.62, 4.37, 13.53], [9.14, 1.86, 13.44], [7.53, 7.82, 15.04], [6.02, 5.25, 14.94], [4.51, 2.64, 15.01], [4.53, 7.85, 14.98], [3.03, 5.22, 15.02], [1.54, 2.63, 15.0], [10.53, 7.86, 14.97], [9.04, 5.25, 14.94], [7.54, 2.65, 14.91], [9.04, 6.99, 16.4], [7.54, 4.38, 16.34], [6.04, 1.77, 16.36], [6.02, 6.99, 16.41], [4.53, 4.37, 16.39], [3.03, 1.76, 16.42], [12.05, 7.0, 16.37], [10.55, 4.37, 16.38], [9.05, 1.77, 16.36], [7.52, 7.87, 17.84], [6.03, 5.26, 17.82], [4.55, 2.64, 17.83], [4.52, 7.87, 17.82], [3.03, 5.26, 17.82], [1.52, 2.64, 17.82], [10.55, 7.88, 17.81], [9.04, 5.25, 17.8], [7.54, 2.64, 17.8], [9.04, 7.02, 19.23], [7.54, 4.4, 19.22], [6.06, 1.78, 19.26], [6.03, 7.01, 19.28], [4.53, 4.4, 19.26], [3.03, 1.78, 19.26], [12.06, 7.0, 19.24], [10.55, 4.4, 19.22], [9.06, 1.78, 19.24], [7.54, 0.82, 12.65]], "top_of_the_easiest_route_A": [[8.52, 0.36, 24.51], [1.76, 1.58, 24.41], [8.51, 3.01, 24.38], [4.01, 0.33, 24.52], [6.4, 1.42, 0.06], [4.11, 2.88, 24.4], [10.94, 4.19, 24.5], [4.08, 5.66, 24.41], [10.72, 6.9, 24.38], [6.29, 4.3, 24.5], [8.62, 5.54, 24.27], [6.46, 6.65, 0.06], [7.55, 7.9, 20.69], [6.04, 5.26, 20.69], [4.55, 2.67, 20.67], [4.52, 7.89, 20.7], [3.02, 5.26, 20.65], [1.53, 2.68, 20.65], [10.58, 7.89, 20.66], [9.0, 5.3, 20.58], [7.56, 2.65, 20.66], [9.07, 7.04, 22.06], [7.54, 4.37, 22.05], [6.1, 1.79, 22.21], [6.05, 6.99, 22.22], [4.49, 4.33, 22.14], [3.07, 1.87, 22.11], [12.07, 6.96, 22.11], [10.45, 4.49, 22.0], [9.12, 1.79, 22.11], [5.28, 6.02, 2.1], [7.58, 7.34, 2.13], [0.78, 0.8, 2.06], [9.82, 6.01, 2.05], [12.07, 7.33, 2.07], [5.28, 0.78, 2.13], [3.06, 2.09, 2.08], [5.31, 3.42, 2.07], [3.04, 4.71, 2.04], [7.58, 2.12, 2.08], [9.84, 3.41, 2.02], [7.57, 4.72, 2.05], [6.45, 4.07, 4.33], [8.72, 5.38, 4.32], [6.42, 6.67, 4.35], [10.96, 4.07, 4.33], [4.19, 5.38, 4.35], [10.94, 6.67, 4.32], [4.2, 0.14, 4.35], [6.47, 1.47, 4.34], [4.17, 2.76, 4.32], [8.71, 0.16, 4.33], [1.95, 1.47, 4.33], [8.7, 2.76, 4.34], [7.6, 2.11, 6.59], [9.87, 3.43, 6.6], [7.57, 4.72, 6.58], [3.08, 2.12, 6.59], [5.33, 3.43, 6.58], [3.05, 4.72, 6.6], [9.84, 6.04, 6.58], [12.11, 7.35, 6.57], [5.32, 0.81, 6.61], [5.32, 6.04, 6.59], [7.59, 7.35, 6.61], [0.82, 0.81, 6.58], [8.75, 0.16, 8.85], [1.99, 1.5, 8.85], [8.72, 2.79, 8.85], [4.22, 0.18, 8.87], [6.47, 1.48, 8.84], [4.21, 2.79, 8.89], [10.98, 4.09, 8.86], [4.21, 5.38, 8.87], [10.94, 6.67, 8.79], [6.46, 4.08, 8.82], [8.74, 5.41, 8.81], [6.47, 6.7, 8.87], [5.38, 5.98, 11.1], [7.58, 7.38, 11.39], [0.93, 0.78, 11.03], [9.83, 6.03, 11.06], [12.06, 7.34, 10.89], [5.33, 0.72, 11.21], [3.11, 2.24, 11.1], [5.46, 3.41, 11.2], [3.03, 4.83, 11.25], [7.62, 2.12, 11.04], [9.8, 3.43, 11.21], [7.62, 4.77, 10.88], [9.06, 7.03, 13.57], [7.48, 4.44, 13.42], [5.9, 1.83, 13.49], [5.95, 7.02, 13.59], [4.43, 4.38, 13.49], [2.98, 1.65, 13.62], [11.98, 6.88, 13.5], [10.6, 4.36, 13.52], [9.0, 1.94, 13.56], [7.5, 7.82, 15.04], [6.0, 5.27, 14.94], [4.49, 2.65, 14.99], [4.49, 7.87, 15.01], [3.02, 5.24, 15.0], [1.51, 2.64, 15.02], [10.53, 7.87, 14.98], [9.02, 5.27, 14.95], [7.52, 2.66, 14.94], [9.02, 7.0, 16.4], [7.52, 4.4, 16.36], [6.03, 1.78, 16.38], [6.0, 7.0, 16.42], [4.52, 4.38, 16.38], [3.01, 1.77, 16.42], [12.04, 7.01, 16.38], [10.53, 4.39, 16.38], [9.04, 1.78, 16.4], [7.51, 7.88, 17.84], [6.02, 5.27, 17.82], [4.53, 2.65, 17.83], [4.51, 7.88, 17.83], [3.01, 5.27, 17.81], [1.51, 2.65, 17.82], [10.54, 7.89, 17.82], [9.03, 5.26, 17.8], [7.53, 2.65, 17.81], [9.03, 7.02, 19.24], [7.53, 4.4, 19.22], [6.05, 1.79, 19.26], [6.02, 7.01, 19.28], [4.53, 4.4, 19.26], [3.03, 1.79, 19.26], [12.05, 7.01, 19.25], [10.54, 4.4, 19.22], [9.06, 1.79, 19.25], [8.41, 0.48, 12.32]]}, "run_times": ["search for forms and paths on the learned potential PET-MAD (136 atoms): 1,451 s on 16 vCPUs (Intel Xeon).", "r²SCAN relaxations of forms, paths and saddles in the DFT code, 63 runs (82 to 136 atoms): 27 to 6,650 s each on 8 vCPUs (AMD EPYC, AMD EPYC 9755, Intel Xeon, Intel Xeon 6975P-C).", "search for forms and paths on the learned potential PET-MAD, 22 runs (82 to 136 atoms): 2 to 1,519 s each on 8 vCPUs (AMD EPYC, Intel Xeon).", "r²SCAN single point, with a search for lower electronic states, in the DFT code, 20 runs (136 to 433 atoms): 41 to 118 s each on one H100.", "PBEsol stresses of the perfect crystal, for its lattice, in the DFT code (3 atoms): 20 s on 16 vCPUs (AMD EPYC).", "PBEsol single point, with a search for lower electronic states, in the DFT code, 6 runs (136 to 433 atoms): 24 to 38 s each on one H100.", "RPBE stresses of the perfect crystal, for its lattice, in the DFT code (3 atoms): 19 s on 16 vCPUs (AMD EPYC).", "RPBE single point, with a search for lower electronic states, in the DFT code, 6 runs (136 to 433 atoms): 24 to 40 s each on one H100.", "r²SCAN single point, with a search for lower electronic states, in the DFT code (135 atoms): 53 s on one H200.", "PBEsol single point, with a search for lower electronic states, in the DFT code (135 atoms): 27 s on one H200.", "RPBE single point, with a search for lower electronic states, in the DFT code (135 atoms): 31 s on one H200.", "r²SCAN single point, with a search for lower electronic states, in the DFT code, 6 runs (81 to 82 atoms): 309 to 821 s each on 8 vCPUs (AMD EPYC, Intel Xeon).", "PBEsol single point, with a search for lower electronic states, in the DFT code, 4 runs (81 to 82 atoms): 153 to 336 s each on 8 vCPUs (AMD EPYC, Intel Xeon).", "RPBE single point, with a search for lower electronic states, in the DFT code, 4 runs (81 to 82 atoms): 123 to 181 s each on 8 vCPUs (AMD EPYC).", "r²SCAN relaxation (82 atoms): 100 s on 8 vCPUs (AMD EPYC).", "rev-vdW-DF2 stresses of the perfect crystal, for its lattice, in the DFT code (3 atoms): 36 s on 16 vCPUs (Intel Xeon).", "rev-vdW-DF2 single point, with a search for lower electronic states, in the DFT code, 2 runs (81 to 82 atoms): 142 to 218 s each on 8 vCPUs (AMD EPYC, Intel Xeon).", "r²SCAN relaxation (433 atoms): 20 s on one H100.", "rev-vdW-DF2 single point, with a search for lower electronic states, in the DFT code, 2 runs (432 to 433 atoms): 28 to 55 s each on one H100."]}